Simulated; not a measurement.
{"property": "nucleation of a metal on a surface: a small cluster, flat against heaped", "metal": "Nb", "atoms": 3, "substrate": "bare wurtzite ZnO(10-10)", "series": ["Nb clusters on bare wurtzite ZnO(10-10), by the number of atoms", "Clusters of 3 atoms on bare wurtzite ZnO(10-10), by the metal", "Clusters of 3 Nb atoms, by the substrate"], "slab": "The slab was cut from the bulk crystal, with 4 bilayers, of which the lowest 2 are held. Its back is bare and relaxed. Its cell has 128 atoms.", "method": "Plane-wave PAW DFT, with a dipole correction, a 2×2 k-mesh shifted off Γ and 0.03 eV of Gaussian smearing, from which the energies are extrapolated to none. r²SCAN+rVV10 (cutoff 570 eV) chose the structures. PBEsol (510 eV) and rev-vdW-DF2 (510 eV) relaxed those again wherever they give a value, with no wider search. All are on r²SCAN+rVV10's lattice. In the DFT code each final energy had a search for lower electronic states with collinear spins, which doesn't try every magnetic order. There is no spin–orbit, zero-point or thermal term, and no vibrations were calculated. The free atom is in each method's lowest state, which needn't be the real atom's.", "search": "The learned potentials PET-MAD-S v1.6.0 and PET-OMat-S v1.0.0 (with D3) and a third one relaxed 370 random, grown and altered starts, and any that split or came within 4.3 Å of its periodic image was dropped. r²SCAN+rVV10 at 450 eV on a 1×1 k-mesh shifted off Γ began to relax 15 of their low structures, and went on with 5, of which 3 had the full settings. A potential also chose some of the relaxations' steps, but every structure here ends on DFT's own forces (at most 0.06 eV/Å, or 0.08 in the other relaxed methods).", "definitions": "A cluster is heaped if an atom sits on top of others, or stands over 1.2 Å above one and clearly further from the slab, so an upright one counts. Any other is called flat, and can be tilted, puckered or even three-dimensional. Either may be a saddle. One under which a bond of the slab has parted counts apart, as reacted. Reactions, alloying and defects weren't searched for. But for their difference, the energies are of the lower of flat and heaped, and a positive binding is a gain.", "known_errors": "This method missed our own marks against measurements. In r²SCAN+rVV10, dimers' binding on metals had a median error of 47% (0.09 eV; always guessing the measured median gives 34%), too strong in 6 of 14, with the right sign in 10 of 11 changes over 0.1 eV. Lone atoms' binding, nearly all on metals, had a median error of 26% (0.53 eV; always guessing the measured median gives 15%), too strong in 21 of 26, with the right sign in 48 of 62 changes over 0.1 eV. Whether the flat cluster of six is the lower gave the observed wetting in 50 of 59 pairs, and wrongly said 'wets' in 9 and 'does not wet' in 0, while guessing that metals alone are wetted gets 50. No nitride, silica or passivated face was among these. A search of twice the effort from another seed, on 25 random pairs of this sort, ended over 0.1 eV lower for 8 of 129 structures and as much higher for 1 (by at most 1.2 eV, or 11% of that one's binding against free atoms). It found 6 forms that the first hadn't, and missed 3. With a denser mesh (and a metal one layer thicker) or a wider sheet, the binding per atom of 12 clusters of four against free atoms moved by at most 0.09 eV (2%). Heaped less flat moved by at most 0.11 eV (10% of its mean size), but for one case whose new search missed the lowest heap, by 2.0 eV.", "doubts": ["Some of these results are doubtful; see the notes after them."], "note": "Its flat form's atoms differ in height by 1.1 Å, so that form isn't a level layer.", "energies_eV": {"heaped less flat, for the whole cluster (positive if flat is lower)": {"r²SCAN+rVV10": 1.08, "PBEsol": -0.49}, "binding per atom, against lone adatoms": {"r²SCAN+rVV10": 1.33, "PBEsol": 1.8, "rev-vdW-DF2": 1.41}, "binding of the last atom, against a lone adatom": {"r²SCAN+rVV10": 1.82}, "energy per atom over the bulk metal": {"r²SCAN+rVV10": 2.01, "PBEsol": 1.98, "rev-vdW-DF2": 1.92}, "binding per atom, against free atoms": {"r²SCAN+rVV10": 4.75, "PBEsol": 5.73, "rev-vdW-DF2": 5.42}}, "agreement_on_the_sign": {"heaped less flat, for the whole cluster (positive if flat is lower)": "the methods disagree", "binding per atom, against lone adatoms": "all 3 methods agree"}, "changes_of_form": ["In rev-vdW-DF2 the heaped cluster didn't converge."], "reacted_over_the_lowest_intact_in_r²SCAN+rVV10_eV": -2.55, "structures_in_r²SCAN+rVV10": {"surface_cell_ang": [[12.9, 0.0], [0.0, 10.39]], "flat": {"shape": "planar", "raised_atoms": 0, "distances_between_neighbours_ang": [2.37, 2.5], "each_atom's_nearest_in_the_slab_ang": ["O 2.02, O 2.03", "Zn 2.68, Zn 2.68", "O 1.94, O 1.95"], "heights_over_the_clean_slab's_highest_atom_but_H_ang": [1.37, 2.43, 1.35], "largest_move_of_a_slab_atom_but_H_ang": 0.75, "bader_charge_e": 2.2, "atoms'_Hirshfeld_moments_muB": [0.8, 0.6, 0.9], "moment_of_the_cell_muB": 3.0, "highest_filled_and_lowest_empty_level_on_the_mesh_from_the_vacuum_eV": [-3.61, -3.51], "binding_within_the_cluster_lifted_off_and_frozen_eV": 4.84, "binding_of_that_frozen_cluster_to_the_slab_eV": 9.42, "distance_to_its_periodic_image_ang": 6.0, "atoms_from_its_middle_ang": ["Nb 0.00 -2.17 -0.35", "Nb 0.00 -0.05 0.71", "Nb 0.00 2.21 -0.36"], "nearest_slab_atoms_ang": ["O 1.45 2.63 -1.59", "O -1.46 2.64 -1.58", "O 1.47 -2.61 -1.67", "O -1.47 -2.62 -1.66", "Zn 0.00 -1.97 -3.02", "Zn -1.51 0.22 -1.49", "Zn 1.51 0.22 -1.49", "Zn 0.00 3.24 -2.89", "Zn 1.47 -4.63 -1.65", "Zn -1.48 -4.63 -1.69", "O -0.01 -0.08 -2.85"]}, "heaped": {"shape": "planar", "raised_atoms": 1, "distances_between_neighbours_ang": [2.4, 2.52, 2.99], "each_atom's_nearest_in_the_slab_ang": ["O 2.00, O 2.13", "O 2.08, O 2.25, O 2.31", "Zn 2.63"], "heights_over_the_clean_slab's_highest_atom_but_H_ang": [1.39, 0.97, 2.87], "largest_move_of_a_slab_atom_but_H_ang": 1.2, "bader_charge_e": 2.34, "atoms'_Hirshfeld_moments_muB": [-0.8, 0.1, 0.8], "moment_of_the_cell_muB": 0.3, "work_function_eV": 3.63, "binding_within_the_cluster_lifted_off_and_frozen_eV": 6.14, "binding_of_that_frozen_cluster_to_the_slab_eV": 7.04, "distance_to_its_periodic_image_ang": 7.4, "atoms_from_its_middle_ang": ["Nb 0.27 1.60 -0.36", "Nb 0.33 -1.36 -0.77", "Nb -0.60 -0.23 1.13"], "nearest_slab_atoms_ang": ["O -1.08 2.26 -1.66", "O 0.23 -0.59 -2.70", "O 1.88 2.29 -1.57", "O -1.04 -2.87 -1.74", "O 1.83 -2.90 -1.63", "Zn 0.46 -2.50 -3.08", "Zn 2.23 0.25 -1.51", "Zn -1.92 0.23 -1.10", "Zn 0.42 2.91 -2.81"]}, "reacted": {"shape": "planar", "distances_between_neighbours_ang": [2.97, 2.97], "each_atom's_nearest_in_the_slab_ang": ["O 1.94, O 2.10", "O 1.80, O 1.97", "O 1.80, O 1.92"], "heights_over_the_clean_slab's_highest_atom_but_H_ang": [0.03, 1.22, 1.34], "slab_bonds_parted": {"O–Zn": 8}, "largest_move_of_a_slab_atom_but_H_ang": 3.24, "bader_charge_e": 4.25, "atoms'_Hirshfeld_moments_muB": [0.6, 0.4, 0.6], "moment_of_the_cell_muB": 2.6, "work_function_eV": 4.28, "distance_to_its_periodic_image_ang": 5.5, "atoms_from_its_middle_ang": ["Nb 0.71 0.05 -0.84", "Nb -0.27 -2.49 0.36", "Nb -0.44 2.44 0.48"], "nearest_slab_atoms_ang": ["O 1.00 -3.70 0.74", "O 0.78 3.72 0.85", "O -2.02 3.14 -0.35", "O -0.54 -0.34 -2.27", "O -1.88 -3.13 -0.58", "O 2.62 -0.21 -1.68", "Zn 0.06 -2.31 -2.15", "Zn 0.07 2.80 -2.01", "Zn -0.38 -0.09 1.55", "Zn -1.97 0.06 -0.66", "Zn 2.62 -2.24 -1.61", "Zn 1.18 -5.23 -0.44", "O -0.24 4.84 -1.85"]}}, "lone_adatom": {"binding_against_the_free_atom_eV": {"r²SCAN+rVV10": 3.43, "PBEsol": 3.92, "rev-vdW-DF2": 4.01}, "in_r²SCAN+rVV10": {"each_atom's_nearest_in_the_slab_ang": ["O 2.09, O 2.10"], "heights_over_the_clean_slab's_highest_atom_but_H_ang": [1.35], "largest_move_of_a_slab_atom_but_H_ang": 0.52, "bader_charge_e": 0.93, "atoms'_Hirshfeld_moments_muB": [2.7], "moment_of_the_cell_muB": 3.0, "highest_filled_and_lowest_empty_level_on_the_mesh_from_the_vacuum_eV": [-4.15, -3.85]}}, "free_atom's_unpaired_electrons": {"r²SCAN+rVV10": 5.0, "PBEsol": 5.0, "rev-vdW-DF2": 5.0, "HSE06+D3(BJ)": 5.0}, "bulk_metal_cohesive_energy_eV": {"r²SCAN+rVV10": 6.76, "PBEsol": 7.7, "rev-vdW-DF2": 7.34}, "clean_slab_in_r²SCAN+rVV10": {"band_edges_from_the_vacuum_on_a_2x2_mesh_through_Gamma_eV": [-5.91, -4.65]}, "other_runs": "Those of the lone adatom, the clean slab and the other references are in this pair's record of two atoms, and each smaller cluster's in its own.", "notes_on_the_results": {"doubts": ["With 1, 2 and 3 Nb a reacted structure lies lower in r²SCAN+rVV10, so the intact ones that the energies use are only metastable.", "The program questioned the state or energy of the flat cluster of 2 in HSE06+D3(BJ) (gap_may_close), the free atom in PBEsol (fractionally_occupied_shell) and the free atom in rev-vdW-DF2 (fractionally_occupied_shell)."]}, "run_times": ["relaxations with a learned potential, and not DFT, 4 runs (131 atoms): 1 to 19 s each on one shared H100.", "search for a cluster's structures on the learned potential PET-MAD-S v1.6.0 (131 atoms): 631 s on 8 vCPUs (Intel Xeon).", "search for a cluster's structures on the learned potential PET-OMat-S v1.0.0 (131 atoms): 837 s on 8 vCPUs (AMD EPYC).", "r²SCAN+rVV10 points of a first look at a cluster, in the DFT code, 7 runs (131 atoms): 18 to 22 s each on one H100.", "r²SCAN+rVV10 points of a first look at a cluster (first steps chosen on PET-OMat-S v1.0.0, corrected to them), in the DFT code, 5 runs (131 atoms): 25 to 46 s each on one H100.", "r²SCAN+rVV10 points of a first look at a cluster (first steps chosen on PET-MAD-S v1.6.0, corrected to them), in the DFT code, 3 runs (131 atoms): 28 to 42 s each on one H100.", "r²SCAN+rVV10 points that relax a cluster (first steps chosen on PET-MAD-S v1.6.0, corrected to them), in the DFT code (131 atoms): 22 s on one H100.", "r²SCAN+rVV10 points that relax a cluster, in the DFT code, 2 runs (131 atoms): 23 to 28 s each on one H100.", "r²SCAN+rVV10 points that relax a cluster (first steps chosen on PET-OMat-S v1.0.0, corrected to them), in the DFT code, 2 runs (131 atoms): 35 to 109 s each on one H100.", "r²SCAN+rVV10 points that relax a cluster, with the search for lower states (first steps chosen on PET-MAD-S v1.6.0, corrected to them), in the DFT code (131 atoms): 67 s on one H100.", "r²SCAN+rVV10 points that relax a cluster, with the search for lower states (first steps chosen on PET-OMat-S v1.0.0, corrected to them), in the DFT code, 2 runs (131 atoms): 65 to 184 s each on one H100.", "PBEsol points that relax a cluster, with the search for lower states (first steps chosen on PET-MAD-S v1.6.0, corrected to them), in the DFT code (131 atoms): 42 s on one H100.", "rev-vdW-DF2 points that relax a cluster, with the search for lower states (first steps chosen on PET-MAD-S v1.6.0, corrected to them), in the DFT code (131 atoms): 118 s on one H100.", "r²SCAN+rVV10 single points of a cluster lifted off its slab, with the search for lower states, in the DFT code, 2 runs (3 atoms): 24 to 32 s each on one H100.", "PBEsol points that relax a cluster, with the search for lower states (first steps chosen on PET-OMat-S v1.0.0, corrected to them), in the DFT code (131 atoms): 85 s on one H100.", "PBEsol points that relax a cluster, with the search for lower states, in the DFT code (131 atoms): 31 s on one H100.", "rev-vdW-DF2 points that relax a cluster, with the search for lower states (first steps chosen on PET-OMat-S v1.0.0, corrected to them), in the DFT code (131 atoms): 104 s on one H100.", "rev-vdW-DF2 points that relax a cluster, with the search for lower states, in the DFT code, 2 runs (131 atoms): 47 s each on one H100."]}